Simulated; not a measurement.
{"series": "Adsorption of MoO2Cl2 on fluorinated crystalline oxides", "what_changes": "the oxide", "about": "These values are gathered from the members' own records, and the series may have further members that aren't given here. A pair of members is compared in the methods that have both. The methods disagree on it if two put it in opposite orders, each by more than any stated margin, and it's otherwise too close to tell if one is within that margin. Signs are counted likewise. A percentage is null where the mean size is within the margin. Agreement between methods doesn't show that they're right.", "quantities": [{"quantity": "adsorption energy, in eV", "methods_and_checks": ["Plane-wave PAW DFT, with one adsorbate in a periodic slab's cell. A learned potential proposed the poses, r²SCAN+rVV10 relaxed the best, and the other functionals took its lowest structure, which they relaxed again on metals and left as it was elsewhere, so another form may be lower in them. Each value is for the lowest structure found in which the adsorbate stays whole, counted from the clean slab and the free adsorbate, and is negative for binding. A member that reacted in every start, or in effect in its lowest structure, is missing. Reactions weren't searched for and no barrier was calculated, so a member with no remark on a lower product may be only metastable too. Members can also differ in their cell, as each one's coverage shows, and unlike surfaces in their slab's thickness and in how fully they're ended."], "members": [{"member": "fluorinated MgO(111), with 13.1 bridging F per nm²", "note": "1.1 per nm²; no bond to the surface; its class is unchecked against measurements", "r²SCAN+rVV10": -0.37, "rev-vdW-DF2": -0.28, "RPBE-D3": -0.47, "HSE06-D3": -0.62, "ωB97M-V": -0.37}, {"member": "fluorinated anatase TiO₂(101), with 5.2 terminal F and 5.2 bridging F per nm²", "note": "0.9 per nm²; no bond to the surface; the search also met a lower product of a reaction, at -0.57 eV in r²SCAN+rVV10; its class is unchecked against measurements", "r²SCAN+rVV10": -0.45, "rev-vdW-DF2": -0.3, "RPBE-D3": -0.43, "HSE06-D3": -0.58, "ωB97M-V": -0.44}, {"member": "fluorinated wurtzite ZnO(10-10), with 11.9 F per nm²", "note": "0.7 per nm²; Mo bonded to the surface's O at 1.91 Å, with 1 Mo–Cl bond much stretched, with 2 Zn–F and 1 Zn–O bonds of the slab opened; counted from a metastable form of the clean slab; the search also met a lower product of a reaction, at -1.87 eV in r²SCAN+rVV10; its class is unchecked against measurements; its own record has a doubt", "r²SCAN+rVV10": -1.62, "rev-vdW-DF2": -0.7, "RPBE-D3": -0.22, "HSE06-D3": -1.13, "ωB97M-V": -1.3}, {"member": "fluorinated β-Ga₂O₃(010), with 2.9 terminal F and 8.7 bridging F per nm²", "note": "0.7 per nm²; Mo bonded to the surface's F at 2.10 Å; counted from a metastable form of the clean slab; its class is unchecked against measurements", "r²SCAN+rVV10": -1.75, "rev-vdW-DF2": -1.29, "RPBE-D3": -0.97, "HSE06-D3": -1.61, "ωB97M-V": -1.62}, {"member": "fluorinated rutile GeO₂(110), with 5.6 terminal F and 5.6 bridging F per nm²", "note": "0.9 per nm²; no bond to the surface; the search also met a lower product of a reaction, at -0.67 eV in r²SCAN+rVV10; its class is unchecked against measurements", "r²SCAN+rVV10": -0.5, "rev-vdW-DF2": -0.36, "RPBE-D3": -0.39, "HSE06-D3": -0.57, "ωB97M-V": -0.51}, {"member": "fluorinated bixbyite Y₂O₃(111), with 3.1 bridging F per nm²", "note": "0.5 per nm²; Mo bonded to the surface's O at 1.91 Å; the search also met a lower product of a reaction, at -2.94 eV in r²SCAN+rVV10; its class is unchecked against measurements", "r²SCAN+rVV10": -2.61, "rev-vdW-DF2": -2.17, "RPBE-D3": -1.82, "HSE06-D3": -2.65, "ωB97M-V": -2.5}, {"member": "fluorinated monoclinic ZrO₂(-111), with 18.0 F per nm²", "note": "0.8 per nm²; O bonded to the surface's Zr at 2.22 Å, with 1 Zr–F bond of the slab opened; counted from a metastable form of the clean slab; its class is unchecked against measurements", "r²SCAN+rVV10": -1.05, "rev-vdW-DF2": -0.78, "RPBE-D3": -0.69, "HSE06-D3": -1.2, "ωB97M-V": -1.01}, {"member": "fluorinated bixbyite In₂O₃(111), with 3.4 bridging F per nm²", "note": "0.6 per nm²; Mo bonded to the surface's F at 1.98 Å, with 1 In–O and 2 In–F bonds of the slab opened; its class is unchecked against measurements", "r²SCAN+rVV10": -1.92, "rev-vdW-DF2": -1.35, "RPBE-D3": -0.99, "HSE06-D3": -1.89, "ωB97M-V": -1.95}, {"member": "fluorinated rutile SnO₂(110), with 4.7 terminal F and 4.7 bridging F per nm²", "note": "0.8 per nm²; O bonded to the surface's Sn at 2.13 Å; the search also met a lower product of a reaction, at -0.85 eV in r²SCAN+rVV10; its class is unchecked against measurements", "r²SCAN+rVV10": -0.73, "rev-vdW-DF2": -0.39, "RPBE-D3": -0.08, "HSE06-D3": -0.65, "ωB97M-V": -0.62}, {"member": "fluorinated hexagonal La₂O₃(0001), with 15.0 F per nm²", "note": "0.8 per nm²; O bonded to the surface's La at 2.62 Å; counted from a metastable form of the clean slab; its class is unchecked against measurements", "r²SCAN+rVV10": -1.1, "rev-vdW-DF2": -0.81, "RPBE-D3": -0.69, "HSE06-D3": -1.2, "ωB97M-V": -1.11}, {"member": "fluorinated monoclinic HfO₂(-111), with 18.3 F per nm²", "note": "0.8 per nm²; O bonded to the surface's Hf at 2.18 Å, with 1 Hf–F bond of the slab opened; counted from a metastable form of the clean slab; its class is unchecked against measurements", "r²SCAN+rVV10": -1.11, "rev-vdW-DF2": -0.8, "RPBE-D3": -0.65, "HSE06-D3": -1.22, "ωB97M-V": -1.05}], "agreement": {"margin": 0.05, "all methods": {"on_each_member's_sign": {"agree": 11, "disagree": 0}, "on_each_pair's_order": {"agree": 39, "disagree": 10, "too_close_to_tell": 6}}, "rev-vdW-DF2 against r²SCAN+rVV10": {"on_each_member's_sign": {"agree": 11, "disagree": 0}, "on_each_pair's_order": {"agree": 46, "disagree": 3, "too_close_to_tell": 6}, "mean_difference": 0.362, "mean_absolute_difference_as_percent_of_the_mean_size": 30.1, "mean_absolute_difference_in_changes_between_members_as_percent_of_their_mean_size": 31.7}, "RPBE-D3 against r²SCAN+rVV10": {"on_each_member's_sign": {"agree": 11, "disagree": 0}, "on_each_pair's_order": {"agree": 39, "disagree": 10, "too_close_to_tell": 6}, "mean_difference": 0.528, "mean_absolute_difference_as_percent_of_the_mean_size": 45.5, "mean_absolute_difference_in_changes_between_members_as_percent_of_their_mean_size": 62.9}, "HSE06-D3 against r²SCAN+rVV10": {"on_each_member's_sign": {"agree": 11, "disagree": 0}, "on_each_pair's_order": {"agree": 45, "disagree": 3, "too_close_to_tell": 7}, "mean_difference": -0.01, "mean_absolute_difference_as_percent_of_the_mean_size": 12.0, "mean_absolute_difference_in_changes_between_members_as_percent_of_their_mean_size": 25.7}, "ωB97M-V against r²SCAN+rVV10": {"on_each_member's_sign": {"agree": 11, "disagree": 0}, "on_each_pair's_order": {"agree": 51, "disagree": 0, "too_close_to_tell": 4}, "mean_difference": 0.0664, "mean_absolute_difference_as_percent_of_the_mean_size": 6.3, "mean_absolute_difference_in_changes_between_members_as_percent_of_their_mean_size": 13.0}}}]}